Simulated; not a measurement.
{"material": "amorphous Sb₂₄S₇₆", "family": "chalcogenide glasses", "design": {"Ge": 0, "As": 0, "Sb": 24, "Si": 0, "Ga": 0, "chalcogens": {"S": 100}}, "nominal_atomic_percent": {"Sb": 24, "S": 76.0}, "method": "One small cell of this glass. Two learned potentials were used, both NEPs fitted to r²SCAN-D3. The second is the first, fitted further with 1,739 structures of Sb with S, Se or Te. The second quenched this cell from the melt, at the density of its own larger glasses. The first's quench, which is also among the runs, only gave the glass's own record its density. r²SCAN-D3 in the DFT code relaxed the atoms without spin, with the volume held, and HSE06 was run on the result. A gap lies between a cell's highest filled and lowest empty levels at Γ. The gap without tail states leaves about four orbitals per hundred atoms out of each band. The formation energy is from the elements' crystals, with no correction. The quench is many orders of magnitude faster than any real melt's, and the glass has no hydrogen or pores, so a deposited film may be denser or lighter. This composition may crystallise or unmix when it is really melted. The potentials' structures are approximate, which can leave the gaps a little too narrow, and the second's haven't been compared with measurements. No glass with Sb and without Ge was compared with measurements.", "check_against_measurements": "None of these values has been checked against measurements.", "atoms_in_the_cell": {"S": 62, "Sb": 20}, "shows_crystalline_order": false, "formation_energy_ev_per_atom": -0.085, "r2scan_gap_ev": null, "r2scan_gap_without_tail_states_ev": 1.906, "hse06_gap_ev": null, "hse06_gap_without_tail_states_ev": 2.467, "relaxation": {"converged": true, "largest_force_left_ev_per_angstrom": 0.065}, "structure_from_the_learned_potential": {"cubic_cell_side_angstrom": 13.197, "positions_angstrom": {"S": [[4.568, 9.826, 4.952], [1.749, 4.621, 3.881], [6.303, 0.217, 10.223], [5.148, 3.342, 11.696], [1.382, 1.962, 6.18], [5.98, 8.401, 4.842], [8.5, 3.215, 9.938], [5.655, 11.568, 4.67], [3.73, 5.591, 6.625], [6.193, 5.954, 9.558], [1.564, 8.472, 0.369], [10.972, 8.762, 10.406], [4.524, 6.926, 2.665], [9.441, 2.658, 4.488], [6.912, 6.318, 12.943], [6.777, 2.969, 2.094], [0.71, 3.488, 9.02], [6.494, 1.274, 1.059], [11.102, 1.59, 7.834], [3.842, 5.393, 1.506], [11.637, 1.203, 2.247], [5.255, 9.347, 0.273], [12.873, 5.805, 1.626], [11.636, 5.988, 5.226], [8.897, 7.771, 7.209], [0.879, 12.413, 4.179], [1.21, 8.62, 3.669], [9.288, 9.53, 4.271], [0.064, 4.19, 2.79], [8.898, 9.867, 0.71], [8.005, 5.935, 3.805], [3.324, 1.193, 8.616], [12.733, 8.873, 13.116], [3.681, 11.367, 10.734], [1.254, 10.146, 6.954], [11.349, 1.414, 11.312], [4.499, 0.82, 1.133], [10.532, 5.644, 12.343], [10.853, 13.048, 12.544], [0.658, 3.697, 6.989], [1.674, 6.965, 8.811], [4.818, 8.853, 8.156], [3.372, 1.878, 6.658], [10.433, 11.087, 7.452], [2.254, 6.975, 6.814], [0.455, 11.501, 9.831], [6.528, 3.747, 6.172], [1.778, 2.282, 0.13], [9.474, 5.646, 2.413], [1.76, 5.288, 11.868], [11.08, 5.568, 8.681], [11.629, 10.732, 2.293], [0.74, 3.544, 12.106], [10.053, 0.802, 0.995], [7.857, 0.328, 6.81], [0.762, 11.934, 7.836], [1.905, 9.61, 1.997], [1.991, 10.262, 10.335], [3.371, 3.937, 2.868], [7.447, 9.405, 10.51], [6.331, 11.445, 2.754], [12.685, 8.014, 11.229]], "Sb": [[6.121, 2.622, 9.511], [9.576, 6.632, 10.321], [8.996, 11.404, 2.703], [2.708, 4.849, 9.619], [7.142, 1.788, 4.813], [4.748, 12.309, 8.64], [8.847, 4.637, 5.813], [6.684, 7.86, 1.686], [12.973, 10.352, 4.877], [5.862, 6.847, 7.185], [0.043, 12.494, 1.868], [7.04, 10.773, 12.563], [8.362, 10.072, 6.494], [10.24, 0.033, 6.155], [5.34, 8.106, 10.445], [11.462, 7.248, 3.11], [8.541, 4.54, 0.143], [11.377, 7.504, 7.211], [3.733, 1.362, 12.023], [9.547, 1.005, 9.619]]}}, "structure_relaxed_by_dft": {"cubic_cell_side_angstrom": 13.197, "positions_angstrom": {"S": [[4.336, 10.154, 5.293], [1.762, 4.954, 4.111], [6.223, 0.289, 10.095], [5.035, 3.366, 11.706], [1.128, 1.872, 6.184], [5.164, 8.574, 4.576], [8.553, 2.957, 10.611], [5.095, 11.808, 4.22], [3.666, 5.733, 6.706], [6.477, 5.965, 9.339], [0.887, 8.036, 1.267], [11.082, 8.947, 10.698], [3.887, 6.977, 1.271], [9.458, 2.643, 4.137], [7.074, 6.192, 12.694], [6.466, 3.086, 1.956], [0.296, 3.135, 9.131], [6.735, 1.4, 0.793], [10.521, 1.953, 7.729], [3.606, 4.965, 1.33], [11.808, 1.192, 1.755], [5.319, 9.519, 0.154], [12.47, 4.932, 1.961], [11.368, 5.776, 5.34], [9.067, 7.923, 7.526], [1.337, 12.791, 3.58], [1.202, 9.162, 4.298], [9.386, 9.562, 4.584], [0.198, 3.813, 3.417], [8.888, 9.775, 0.978], [7.859, 5.954, 3.997], [3.667, 1.47, 8.224], [12.354, 8.674, 0.381], [3.85, 11.379, 10.333], [1.898, 11.644, 6.854], [11.569, 0.758, 10.939], [4.99, 0.346, 0.675], [10.785, 5.634, 12.343], [10.816, 12.619, 12.315], [0.45, 3.57, 7.122], [1.755, 6.859, 9.215], [5.194, 8.866, 8.083], [3.185, 1.927, 6.276], [10.489, 11.324, 7.716], [2.233, 7.066, 7.19], [0.588, 11.075, 9.81], [6.412, 3.315, 5.806], [2.13, 2.225, 0.464], [9.152, 6.24, 2.453], [1.36, 5.024, 11.957], [11.397, 5.776, 8.862], [11.748, 10.822, 2.69], [0.706, 3.145, 12.464], [10.146, 0.504, 0.746], [7.939, 13.002, 6.133], [0.785, 12.56, 8.281], [1.783, 9.555, 2.364], [2.358, 10.102, 9.718], [3.533, 4.308, 3.277], [7.638, 9.514, 10.577], [6.264, 11.071, 2.886], [12.83, 8.357, 11.512]], "Sb": [[6.269, 2.778, 9.637], [9.733, 6.808, 10.381], [9.272, 11.334, 2.889], [2.29, 4.496, 9.725], [7.111, 1.762, 4.031], [4.85, 12.488, 8.303], [8.722, 4.313, 5.773], [6.3, 7.625, 1.395], [0.073, 11.312, 5.063], [5.935, 6.816, 7.042], [0.075, 12.37, 1.522], [7.254, 10.844, 12.636], [8.431, 10.352, 6.771], [10.33, 0.089, 6.139], [5.611, 8.045, 10.387], [11.539, 6.908, 3.198], [8.877, 4.668, 0.268], [11.427, 7.53, 7.18], [3.694, 1.339, 11.945], [9.466, 0.841, 9.628]]}}, "notes_on_the_results": {"why_null": "Values of r2scan_gap_ev and hse06_gap_ev that aren't known to be sound are left out."}, "run_times": ["the first learned potential's quench at 0.5 K/ps in LAMMPS, 4 melts to a run, 4 runs (400 atoms): 8,024 to 8,040 s each on 4 vCPUs (AMD EPYC).", "the second learned potential's quench at 0.5 K/ps in LAMMPS, 16 melts to a run: 7,956 s on 16 vCPUs (AMD EPYC).", "the second learned potential's quench of small cells in LAMMPS, 6 cells to a run: 121 s on 8 vCPUs (AMD EPYC).", "r²SCAN-D3 relaxation of the atoms in the DFT code, 6 cells to a run: 632 s on 16 vCPUs (Intel Xeon).", "HSE06 single point, 6 cells to a run: 184 s on 16 vCPUs (Intel Xeon).", "r²SCAN-D3 single point, 6 cells to a run: 61 s on 16 vCPUs (Intel Xeon)."]}